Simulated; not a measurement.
{"title": "Electromigration through the bulk of Mo3Al: activation energies and diffusion coefficients", "crystal": {"formula": "Mo3Al", "structure": "A15", "space group": "Pm-3n (223)", "r²SCAN conventional cell's edges in Å, and its angles": [4.946, 4.946, 4.946, 90.0, 90.0, 90.0]}, "method": "Plane-wave PAW DFT in our DFT code, in a periodic cell of 128 sites, at the perfect crystal's lattice at 0 K, with no spin–orbit coupling or zero-point energy. The learned potential PET-MAD proposed the starting structures, and gives none of the values. Structures and vibrations are r²SCAN's, without spin, with 0.25 eV of Gaussian smearing and k-points about 0.22 Å⁻¹ apart. Energies are single points on an interpolated mesh that is three times as fine, extrapolated from 0.15 eV of smearing to none, each with a search for lower electronic and magnetic states at 0.32 Å⁻¹. PBEsol and RPBE take those structures, scaled to their own volumes of the crystal. The smooth cutoff's middle is 450 eV in r²SCAN and 360 eV in the others. Each energy is corrected to zero pressure, by r²SCAN's stress and bulk modulus. Saddles are from climbing-image elastic bands, and each carrier counts only the lowest routes that were found.", "lab_check": "This method missed its lab check. The main method differed from the measured values of 12 energies of vacancies' formation and migration by 12% on average; 5 elements' activation energies of self-diffusion by 3% on average; 5 elements' diffusion coefficients at high temperatures by a factor of 6.9 on average (all too low); 7 tracers' activation energies in compounds by 27% on average (5 too high); and 4 tracers' diffusion coefficients in compounds by a factor of 110 on average (all too low). Those are in Al, Co, Cu, Mo, MoSi2, Ni2Si, Ni3Al, NiAl, TiAl and W, and we found no firm value for Ru, Rh or Ir. Only the compounds' tracers were outside our limits. Compounds were taken as exactly stoichiometric, though a slight excess of one element can move their energies by more than these misses.", "our_tests": "In r²SCAN, in five or six crystals of high symmetry, cells of over twice the size moved 24 single defects' formation energies by 2% on average (0.13 eV at most), and 10 vacancies' barriers by 2% (0.08 eV). One of those cells' 9 searches for an interstitial missed its lowest form, by 0.2 eV. Denser k-points moved such energies by under 1% on average, and prefactors by up to threefold. A second search, on another potential, repeated 20 of 20 defects' barriers, and VASP's single points differed on 13 by under 1% on average (0.04 eV at most). A search can still miss a lower form or route. ", "about": "A current moves atoms by biasing their diffusion, and this gives that diffusion through the bulk, from the listed carriers alone. Their walks' count of parallel paths can be threefold off. A narrow line's surfaces and boundaries are usually faster. An activation energy is the slope of an Arrhenius plot at 300 °C, and includes the carrier's formation. An element's D is its drift speed under a unit force on its atoms, times kT. It counts only net transport. Cycles that swap like atoms add nothing to it, so a tracer can diffuse many times faster, with a lower activation energy. The faster element's drift first changes the composition, while a void needs whole formula units to leave, whose D is that with the composition kept. The divacancy has one vacancy of each element, and an antisite's vacancy is on the sites that the antisite has joined. Defects are dilute and in equilibrium, which a real film may be far from at 400 °C or less. All methods take their entropies from r²SCAN's classical harmonic vibrations, with any under 1.0 THz raised to that, and with an even thermal expansion to first order. Electrons' and spins' entropies are left out. A compound's formation energies are effective ones: the slope of the Arrhenius plot of a defect's number at 300 °C, at a fixed composition, which is about zero for the defect that holds an excess. An excess of either element is held in solution, though a real crystal may shed it as another phase. The temperatures stand for a working chip, an accelerated test and the hottest step in making its wiring, at zero pressure. The current's force isn't calculated here.", "by composition": {"stoichiometric": {"in any direction": {"each carrier's activation energy at its limiting saddle, eV": {"Al vacancy": {"r²SCAN": 7.22, "PBEsol": 7.22, "RPBE": 6.67}, "Mo vacancy": {"r²SCAN": 4.78, "PBEsol": 4.8, "RPBE": 4.38}, "Al antisite with a vacancy": {"r²SCAN": 7.3, "PBEsol": 7.21, "RPBE": 6.64}, "Mo antisite with a vacancy": {"r²SCAN": 8.25, "PBEsol": 8.23, "RPBE": 7.61}, "divacancy": {"r²SCAN": 8.01, "PBEsol": 8.01, "RPBE": 7.37}, "Al interstitial": {"r²SCAN": 7.33, "PBEsol": 7.26, "RPBE": 6.82}, "Mo interstitial": {"r²SCAN": 8.03, "PBEsol": 7.94, "RPBE": 7.45}}, "Al": {"set mainly, in r²SCAN at 300 °C, by the": "Al vacancy", "activation energy, eV": {"r²SCAN": 7.21, "PBEsol": 7.21, "RPBE": 6.65, "spread": "0.56 eV, or 8% of their mean size"}, "r²SCAN prefactor, cm²/s": 500.0, "r²SCAN activation volume, in atoms' volumes": 0.93, "log10 of D, in cm²/s": {"100 °C": {"r²SCAN": -94.6, "PBEsol": -94.6, "RPBE": -87.0, "spread": 7.6}, "300 °C": {"r²SCAN": -60.7, "PBEsol": -60.6, "RPBE": -55.7, "spread": 5.0}, "400 °C": {"r²SCAN": -51.3, "PBEsol": -51.2, "RPBE": -47.0, "spread": 4.3}}}, "Mo": {"set mainly, in r²SCAN at 300 °C, by the": "Mo vacancy", "activation energy, eV": {"r²SCAN": 4.78, "PBEsol": 4.8, "RPBE": 4.38, "spread": "0.42 eV, or 9% of their mean size"}, "r²SCAN prefactor, cm²/s": 0.2, "r²SCAN activation volume, in atoms' volumes": 0.69, "log10 of D, in cm²/s": {"100 °C": {"r²SCAN": -65.4, "PBEsol": -65.7, "RPBE": -60.0, "spread": 5.7}, "300 °C": {"r²SCAN": -42.9, "PBEsol": -43.0, "RPBE": -39.3, "spread": 3.7}, "400 °C": {"r²SCAN": -36.6, "PBEsol": -36.8, "RPBE": -33.6, "spread": 3.2}}}, "whole formula units": {"set mainly, in r²SCAN at 300 °C, by the": "Al vacancy", "activation energy, eV": {"r²SCAN": 7.21, "PBEsol": 7.21, "RPBE": 6.65, "spread": "0.56 eV, or 8% of their mean size"}, "r²SCAN prefactor, cm²/s": 2000.0, "r²SCAN activation volume, in atoms' volumes": 0.93, "log10 of D, in cm²/s": {"100 °C": {"r²SCAN": -94.0, "PBEsol": -94.0, "RPBE": -86.4, "spread": 7.6}, "300 °C": {"r²SCAN": -60.1, "PBEsol": -60.0, "RPBE": -55.1, "spread": 5.0}, "400 °C": {"r²SCAN": -50.7, "PBEsol": -50.6, "RPBE": -46.4, "spread": 4.3}}}}}, "0.2 at.% more Al": {"in any direction": {"each carrier's activation energy at its limiting saddle, eV": {"Al vacancy": {"r²SCAN": 8.24, "PBEsol": 8.24, "RPBE": 7.6}, "Mo vacancy": {"r²SCAN": 4.44, "PBEsol": 4.46, "RPBE": 4.07}, "Al antisite with a vacancy": {"r²SCAN": 5.6, "PBEsol": 5.52, "RPBE": 5.08}, "Mo antisite with a vacancy": {"r²SCAN": 10.64, "PBEsol": 10.59, "RPBE": 9.78}, "divacancy": {"r²SCAN": 8.69, "PBEsol": 8.68, "RPBE": 7.99}, "Al interstitial": {"r²SCAN": 6.3, "PBEsol": 6.25, "RPBE": 5.89}, "Mo interstitial": {"r²SCAN": 8.37, "PBEsol": 8.28, "RPBE": 7.76}}, "Al": {"set mainly, in r²SCAN at 300 °C, by the": "Al antisite with a vacancy", "activation energy, eV": {"r²SCAN": 5.6, "PBEsol": 5.51, "RPBE": 5.08, "spread": "0.52 eV, or 10% of their mean size"}, "r²SCAN prefactor, cm²/s": 0.007, "r²SCAN activation volume, in atoms' volumes": 0.91, "log10 of D, in cm²/s": {"100 °C": {"r²SCAN": -77.8, "PBEsol": -76.9, "RPBE": -70.9, "spread": 6.9}, "300 °C": {"r²SCAN": -51.4, "PBEsol": -50.9, "RPBE": -47.0, "spread": 4.4}, "400 °C": {"r²SCAN": -44.1, "PBEsol": -43.7, "RPBE": -40.4, "spread": 3.7}}}, "Mo": {"set mainly, in r²SCAN at 300 °C, by the": "Mo vacancy", "activation energy, eV": {"r²SCAN": 4.44, "PBEsol": 4.46, "RPBE": 4.07, "spread": "0.39 eV, or 9% of their mean size"}, "r²SCAN prefactor, cm²/s": 0.02, "r²SCAN activation volume, in atoms' volumes": 0.65, "log10 of D, in cm²/s": {"100 °C": {"r²SCAN": -61.7, "PBEsol": -62.0, "RPBE": -56.7, "spread": 5.3}, "300 °C": {"r²SCAN": -40.7, "PBEsol": -41.0, "RPBE": -37.5, "spread": 3.5}, "400 °C": {"r²SCAN": -34.9, "PBEsol": -35.1, "RPBE": -32.2, "spread": 2.9}}}, "whole formula units": {"set mainly, in r²SCAN at 300 °C, by the": "Al antisite with a vacancy", "activation energy, eV": {"r²SCAN": 5.6, "PBEsol": 5.51, "RPBE": 5.08, "spread": "0.52 eV, or 10% of their mean size"}, "r²SCAN prefactor, cm²/s": 0.03, "r²SCAN activation volume, in atoms' volumes": 0.91, "log10 of D, in cm²/s": {"100 °C": {"r²SCAN": -77.2, "PBEsol": -76.3, "RPBE": -70.3, "spread": 6.9}, "300 °C": {"r²SCAN": -50.8, "PBEsol": -50.3, "RPBE": -46.4, "spread": 4.4}, "400 °C": {"r²SCAN": -43.5, "PBEsol": -43.1, "RPBE": -39.8, "spread": 3.7}}}}}, "0.2 at.% more Mo": {"in any direction": {"each carrier's activation energy at its limiting saddle, eV": {"Al vacancy": {"r²SCAN": 6.19, "PBEsol": 6.21, "RPBE": 5.74}, "Mo vacancy": {"r²SCAN": 5.12, "PBEsol": 5.14, "RPBE": 4.69}, "Al antisite with a vacancy": {"r²SCAN": 9.01, "PBEsol": 8.89, "RPBE": 8.19}, "Mo antisite with a vacancy": {"r²SCAN": 5.86, "PBEsol": 5.87, "RPBE": 5.44}, "divacancy": {"r²SCAN": 7.33, "PBEsol": 7.33, "RPBE": 6.75}, "Al interstitial": {"r²SCAN": 8.35, "PBEsol": 8.27, "RPBE": 7.75}, "Mo interstitial": {"r²SCAN": 7.69, "PBEsol": 7.6, "RPBE": 7.14}}, "Al": {"set mainly, in r²SCAN at 300 °C, by the": "Mo antisite with a vacancy", "activation energy, eV": {"r²SCAN": 5.93, "PBEsol": 5.94, "RPBE": 5.55, "spread": "0.39 eV, or 7% of their mean size"}, "r²SCAN prefactor, cm²/s": 0.03, "r²SCAN activation volume, in atoms' volumes": 0.76, "log10 of D, in cm²/s": {"100 °C": {"r²SCAN": -81.5, "PBEsol": -81.6, "RPBE": -75.8, "spread": 5.8}, "300 °C": {"r²SCAN": -53.8, "PBEsol": -53.8, "RPBE": -49.9, "spread": 3.9}, "400 °C": {"r²SCAN": -46.0, "PBEsol": -46.0, "RPBE": -42.7, "spread": 3.3}}}, "Mo": {"set mainly, in r²SCAN at 300 °C, by the": "Mo vacancy", "activation energy, eV": {"r²SCAN": 5.12, "PBEsol": 5.14, "RPBE": 4.69, "spread": "0.45 eV, or 9% of their mean size"}, "r²SCAN prefactor, cm²/s": 1.0, "r²SCAN activation volume, in atoms' volumes": 0.73, "log10 of D, in cm²/s": {"100 °C": {"r²SCAN": -69.1, "PBEsol": -69.3, "RPBE": -63.3, "spread": 6.0}, "300 °C": {"r²SCAN": -45.0, "PBEsol": -45.1, "RPBE": -41.2, "spread": 3.9}, "400 °C": {"r²SCAN": -38.3, "PBEsol": -38.4, "RPBE": -35.1, "spread": 3.3}}}, "whole formula units": {"set mainly, in r²SCAN at 300 °C, by the": "Mo antisite with a vacancy", "activation energy, eV": {"r²SCAN": 5.93, "PBEsol": 5.94, "RPBE": 5.55, "spread": "0.39 eV, or 7% of their mean size"}, "r²SCAN prefactor, cm²/s": 0.1, "r²SCAN activation volume, in atoms' volumes": 0.76, "log10 of D, in cm²/s": {"100 °C": {"r²SCAN": -80.9, "PBEsol": -81.0, "RPBE": -75.2, "spread": 5.8}, "300 °C": {"r²SCAN": -53.2, "PBEsol": -53.2, "RPBE": -49.3, "spread": 3.9}, "400 °C": {"r²SCAN": -45.4, "PBEsol": -45.4, "RPBE": -42.1, "spread": 3.3}}}}}}, "for reference, copper, calculated alike": {"set mainly, in r²SCAN at 300 °C, by the": "Cu vacancy", "activation energy, eV": {"r²SCAN": 1.96, "PBEsol": 2.07, "RPBE": 1.68, "spread": "0.39 eV, or 20% of their mean size"}, "r²SCAN prefactor, cm²/s": 0.05, "r²SCAN activation volume, in atoms' volumes": 0.83, "log10 of D, in cm²/s": {"100 °C": {"r²SCAN": -27.8, "PBEsol": -29.3, "RPBE": -24.1, "spread": 5.2}, "300 °C": {"r²SCAN": -18.6, "PBEsol": -19.5, "RPBE": -16.1, "spread": 3.4}, "400 °C": {"r²SCAN": -16.0, "PBEsol": -16.8, "RPBE": -13.9, "spread": 2.9}}}}